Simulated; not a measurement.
{"property": "nucleation of a metal on a surface: a small cluster, flat against heaped", "metal": "Fe", "atoms": 4, "substrate": "α-cristobalite SiO₂(101) with 2.4 OSiMe₃ and 2.4 OH per nm²", "series": ["Fe clusters on α-cristobalite SiO₂(101) with 2.4 OSiMe₃ and 2.4 OH per nm², by the number of atoms", "Clusters of 4 atoms on α-cristobalite SiO₂(101) with 2.4 OSiMe₃ and 2.4 OH per nm², by the metal", "Clusters of 4 Fe atoms, by the substrate"], "slab": "The slab was cut from the bulk crystal, with two sheets of tetrahedra. Its lowest layers are held at the bulk's places, and their cut bonds are capped with H. Its top was annealed with the learned potential PET-MAD-S 1.6, and r²SCAN+rVV10 then chose among several forms. SiMe₃ took the place of H in half of the silanols. Its cell has 160 atoms. The groups are crowded, and this is one of several ways to place them.", "method": "Plane-wave PAW DFT, with a dipole correction, a 2×2 k-mesh and 0.03 eV of Gaussian smearing, from which the energies are extrapolated to none. r²SCAN+rVV10 (cutoff 570 eV) chose the structures. PBEsol (510 eV) and rev-vdW-DF2 (510 eV) relaxed those again wherever they give a value, with no wider search. All are on r²SCAN+rVV10's lattice. HSE06+D3(BJ) (510 eV) gives single points on r²SCAN+rVV10's structures. In the DFT code each final energy had a search for lower electronic states with collinear spins, which doesn't try every magnetic order. There is no spin–orbit, zero-point or thermal term, and no vibrations were calculated. The free atom is in each method's lowest state, which needn't be the real atom's.", "search": "The learned potentials PET-MAD-S v1.6.0 and PET-OMat-S v1.0.0 (with D3) and a third one relaxed 542 random, grown and altered starts, some of them as deep as the lone adatom, and any that split or came within 4.3 Å of its periodic image was dropped. r²SCAN+rVV10 at 450 eV on a 1×1 k-mesh shifted off Γ began to relax 42 of their low structures, and went on with 11, of which 5 had the full settings. A potential also chose some of the relaxations' steps, but every structure here ends on DFT's own forces (at most 0.06 eV/Å, or 0.08 in the other relaxed methods).", "definitions": "A cluster is heaped if an atom sits on top of others, or stands over 1.2 Å above one and clearly further from the slab, so an upright one counts. Any other is called flat, and can be tilted, puckered or even three-dimensional. Either may be a saddle. One under which a bond of the slab has parted counts apart, as reacted. Reactions, alloying and defects weren't searched for. But for their difference, the energies are of the lower of flat and heaped, and a positive binding is a gain.", "known_errors": "This method missed our own marks against measurements. In r²SCAN+rVV10, dimers' binding on metals had a median error of 47% (0.09 eV; always guessing the measured median gives 34%), too strong in 6 of 14, with the right sign in 10 of 11 changes over 0.1 eV. Lone atoms' binding, nearly all on metals, had a median error of 26% (0.53 eV; always guessing the measured median gives 15%), too strong in 21 of 26, with the right sign in 48 of 62 changes over 0.1 eV. Whether the flat cluster of six is the lower gave the observed wetting in 50 of 59 pairs, and wrongly said 'wets' in 9 and 'does not wet' in 0, while guessing that metals alone are wetted gets 50. No nitride, silica or passivated face was among these. A search of twice the effort from another seed, on 25 random pairs of this sort, ended over 0.1 eV lower for 8 of 129 structures and as much higher for 1 (by at most 1.2 eV, or 11% of that one's binding against free atoms). It found 6 forms that the first hadn't, and missed 3. With a denser mesh (and a metal one layer thicker) or a wider sheet, the binding per atom of 12 clusters of four against free atoms moved by at most 0.09 eV (2%). Heaped less flat moved by at most 0.11 eV (10% of its mean size), but for one case whose new search missed the lowest heap, by 2.0 eV.", "doubts": ["Some of these results are doubtful; see the notes after them."], "note": "Its flat form's atoms differ in height by 0.8 Å, so that form isn't a level layer.", "energies_eV": {"heaped less flat, for the whole cluster (positive if flat is lower)": {"r²SCAN+rVV10": -1.66, "PBEsol": -2.3, "HSE06+D3(BJ)": -1.01}, "binding per atom, against lone adatoms": {"r²SCAN+rVV10": 1.56, "PBEsol": 2.36, "rev-vdW-DF2": 1.92, "HSE06+D3(BJ)": 0.88}, "binding of the last atom, against a lone adatom": {"r²SCAN+rVV10": 2.8, "PBEsol": 3.81, "rev-vdW-DF2": 3.11}, "energy per atom over the bulk metal": {"r²SCAN+rVV10": 2.58, "PBEsol": 2.64, "rev-vdW-DF2": 2.55}, "binding per atom, against free atoms": {"r²SCAN+rVV10": 2.3, "PBEsol": 3.02, "rev-vdW-DF2": 2.49, "HSE06+D3(BJ)": 1.42}, "binding against two clusters, of 2 and 2 atoms": {"r²SCAN+rVV10": 3.52, "PBEsol": 4.17, "rev-vdW-DF2": 3.12, "HSE06+D3(BJ)": 2.46}}, "agreement_on_the_sign": {"heaped less flat, for the whole cluster (positive if flat is lower)": "all 3 methods agree", "binding per atom, against lone adatoms": "all 4 methods agree"}, "changes_of_form": ["In rev-vdW-DF2 the flat cluster became heaped."], "reacted_over_the_lowest_intact_in_r²SCAN+rVV10_eV": -0.91, "structures_in_r²SCAN+rVV10": {"surface_cell_ang": [[12.86, 0.0], [-2.05, 12.69]], "flat": {"shape": "planar", "raised_atoms": 0, "distances_between_neighbours_ang": [2.28, 2.29, 2.29, 2.31, 2.41], "each_atom's_nearest_in_the_slab_ang": ["H 2.84", "H 2.84, H 2.97", "H 2.27, H 2.30, H 2.31, C 2.39", "H 3.32"], "heights_over_the_clean_slab's_highest_atom_but_H_ang": [2.16, 1.46, 1.39, 2.2], "largest_move_of_a_slab_atom_but_H_ang": 0.24, "bader_charge_e": 0.09, "atoms'_Hirshfeld_moments_muB": [3.5, 3.5, 3.2, 3.6], "moment_of_the_cell_muB": 14.0, "highest_filled_and_lowest_empty_level_on_the_mesh_from_the_vacuum_eV": [-3.96, -3.14], "binding_within_the_cluster_lifted_off_and_frozen_eV": 6.91, "binding_of_that_frozen_cluster_to_the_slab_eV": 0.63, "distance_to_its_periodic_image_ang": 9.3, "atoms_from_its_middle_ang": ["Fe -0.28 1.12 0.35", "Fe 0.28 -1.12 -0.34", "Fe 1.82 0.57 -0.41", "Fe -1.82 -0.58 0.40"], "nearest_slab_atoms_ang": ["H 2.31 1.62 -2.37", "H 3.34 2.20 -1.00", "H 3.68 0.60 -1.79", "C 3.32 1.63 -1.94", "H -1.23 -1.67 -2.68", "H -1.34 2.24 -2.04", "H 1.33 -3.34 -2.01", "H 0.03 1.59 -2.92", "H -3.39 -2.66 -1.78"]}, "heaped": {"shape": "three-dimensional", "raised_atoms": 1, "distances_between_neighbours_ang": [2.26, 2.27, 2.27, 2.3, 2.39, 2.4], "each_atom's_nearest_in_the_slab_ang": ["O 1.99, H 2.06", "H 2.99, H 3.12, H 3.34, H 3.36, H 3.42", "O 2.10, O 2.19", "O 2.04"], "heights_over_the_clean_slab's_highest_atom_but_H_ang": [-2.08, -0.61, -3.0, -1.74], "largest_move_of_a_slab_atom_but_H_ang": 2.8, "bader_charge_e": 0.93, "atoms'_Hirshfeld_moments_muB": [2.8, 3.5, 2.8, 2.8], "moment_of_the_cell_muB": 12.0, "highest_filled_and_lowest_empty_level_on_the_mesh_from_the_vacuum_eV": [-2.86, -1.81], "binding_within_the_cluster_lifted_off_and_frozen_eV": 7.57, "binding_of_that_frozen_cluster_to_the_slab_eV": 1.63, "distance_to_its_periodic_image_ang": 10.6, "atoms_from_its_middle_ang": ["Fe -1.09 0.88 -0.23", "Fe -0.15 -0.75 1.25", "Fe 0.06 -0.83 -1.14", "Fe 1.18 0.70 0.12"], "nearest_slab_atoms_ang": ["O -2.08 1.85 -1.65", "O 2.43 2.08 -0.72", "H -0.68 2.55 0.92", "O -0.63 -1.07 -3.11", "O 1.63 -2.30 -1.54", "H -2.47 2.31 1.01", "Si -1.44 0.48 -2.62", "H 3.21 -0.54 -0.60", "H 3.25 -0.38 1.17", "C -1.64 2.95 1.31", "H 2.30 1.69 2.30", "H 2.13 -2.55 -0.75", "H -2.95 2.22 -1.87", "C 3.87 -0.45 0.27", "H -1.44 -3.31 2.11", "C 2.20 2.75 2.05", "H 1.14 3.00 2.09", "H -2.84 -1.75 -0.46", "H -0.75 -3.73 0.54", "Si 3.00 3.22 0.43", "Si -0.82 -2.58 -3.60", "Si 2.50 2.21 -2.37", "H 4.43 0.49 0.15", "H -1.57 2.91 2.40"]}, "reacted": {"shape": "three-dimensional", "distances_between_neighbours_ang": [2.2, 2.28, 2.29, 2.32, 2.52], "each_atom's_nearest_in_the_slab_ang": ["O 2.12, O 2.38", "H 1.77, O 2.10", "H 2.61, H 2.95", "H 1.66, O 1.88"], "heights_over_the_clean_slab's_highest_atom_but_H_ang": [-2.4, -1.62, -0.63, -2.3], "slab_bonds_parted": {"H–O": 1}, "largest_move_of_a_slab_atom_but_H_ang": 3.46, "bader_charge_e": 1.37, "atoms'_Hirshfeld_moments_muB": [2.9, 2.8, 3.1, 3.0], "moment_of_the_cell_muB": 12.0, "highest_filled_and_lowest_empty_level_on_the_mesh_from_the_vacuum_eV": [-2.88, -1.96], "distance_to_its_periodic_image_ang": 9.8, "atoms_from_its_middle_ang": ["Fe -0.58 -0.85 -0.67", "Fe 0.97 0.63 0.12", "Fe 0.59 -1.43 1.11", "Fe -0.97 1.65 -0.56"], "nearest_slab_atoms_ang": ["H 0.00 1.99 0.74", "O -1.80 0.48 -1.78", "O 2.63 1.43 -0.90", "H 2.17 1.10 1.92", "O -0.66 -1.53 -2.95", "O -1.25 4.16 -0.97", "H 1.73 -2.16 -1.12", "H -2.69 -2.48 -0.46", "Si -1.44 -0.11 -3.22", "C 2.79 2.01 1.89", "H -1.02 -3.91 1.24", "H 3.53 -1.90 0.64", "Si 3.25 2.61 0.18", "H 3.89 -0.33 -0.03", "O -0.96 3.29 -3.43", "Si 2.72 1.54 -2.54", "H -0.49 3.67 2.09", "H 2.22 2.78 2.42"]}}, "states_in_HSE06+D3(BJ)": {"flat": {"moment_of_the_cell_muB": 14.0, "highest_filled_and_lowest_empty_level_on_the_mesh_from_the_vacuum_eV": [-4.05, -2.44]}, "heaped": {"moment_of_the_cell_muB": 12.0, "highest_filled_and_lowest_empty_level_on_the_mesh_from_the_vacuum_eV": [-3.12, -1.41]}, "clean slab": {"band_edges_from_the_vacuum_on_a_2x2_mesh_through_Gamma_eV": [-7.51, -0.78]}, "D3's_part_of_heaped_less_flat_which_can_jump_with_coordination_eV": -0.93}, "lone_adatom": {"binding_against_the_free_atom_eV": {"r²SCAN+rVV10": 0.74, "PBEsol": 0.65, "rev-vdW-DF2": 0.57, "HSE06+D3(BJ)": 0.54}, "in_r²SCAN+rVV10": {"each_atom's_nearest_in_the_slab_ang": ["O 2.13"], "heights_over_the_clean_slab's_highest_atom_but_H_ang": [-1.87], "largest_move_of_a_slab_atom_but_H_ang": 0.64, "bader_charge_e": 0.17, "atoms'_Hirshfeld_moments_muB": [3.8], "moment_of_the_cell_muB": 4.0, "highest_filled_and_lowest_empty_level_on_the_mesh_from_the_vacuum_eV": [-3.44, -1.77]}}, "free_atom's_unpaired_electrons": {"r²SCAN+rVV10": 4.0, "PBEsol": 4.0, "rev-vdW-DF2": 4.0, "HSE06+D3(BJ)": 4.0}, "bulk_metal_cohesive_energy_eV": {"r²SCAN+rVV10": 4.88, "PBEsol": 5.66, "rev-vdW-DF2": 5.03}, "clean_slab_in_r²SCAN+rVV10": {"band_edges_from_the_vacuum_on_a_2x2_mesh_through_Gamma_eV": [-6.86, -0.93]}, "other_runs": "Those of the lone adatom, the clean slab and the other references are in this pair's record of two atoms, and each smaller cluster's in its own.", "notes_on_the_results": {"doubts": ["Under the lone adatom, a slab atom over 4.5 Å away moved by 0.6 Å, so its energy may include a change of the surface itself.", "The lone adatom lies 1.9 Å below the slab's highest atom but H, and so in the surface or a hollow of it.", "Under the flat cluster of 3, a slab atom over 4.5 Å away moved by 1.3 Å, so its energy may include a change of the surface itself.", "An atom of the flat cluster of 3 lies 1.8 Å below the slab's highest atom but H, and so in the surface or a hollow of it.", "Under the heaped cluster of 3, a slab atom over 4.5 Å away moved by 0.6 Å, so its energy may include a change of the surface itself.", "An atom of the heaped cluster of 3 lies 2.1 Å below the slab's highest atom but H, and so in the surface or a hollow of it.", "Under the heaped cluster, a slab atom over 4.5 Å away moved by 2.8 Å, so its energy may include a change of the surface itself.", "An atom of the heaped cluster lies 3.0 Å below the slab's highest atom but H, and so in the surface or a hollow of it.", "The flat cluster rests on top of the surface's caps, 4.4 Å higher than the foot of the heaped one, which reaches between them, so heaped less flat isn't a preference of shape. Starts at the lone adatom's depth left no lower intact flat one, though a flat one between them may have been missed.", "With 2, 3 and 4 Fe a reacted structure lies lower in r²SCAN+rVV10, so the intact ones that the energies use are only metastable.", "The program questioned the state or energy of the lone adatom in HSE06+D3(BJ) (dispersion_reference_change) and the heaped cluster in HSE06+D3(BJ) (dispersion_reference_change)."]}, "run_times": ["relaxations with a learned potential, and not DFT, 5 runs (164 atoms): 1 to 40 s each on one shared H100.", "search for a cluster's structures on the learned potential PET-MAD-S v1.6.0 (164 atoms): 3,013 s on 8 vCPUs (AMD EPYC).", "search for a cluster's structures on the learned potential PET-OMat-S v1.0.0 (164 atoms): 1,982 s on 8 vCPUs (AMD EPYC).", "r²SCAN+rVV10 points of a first look at a cluster, in the DFT code, 7 runs (164 atoms): 15 to 19 s each on one H100.", "r²SCAN+rVV10 points of a first look at a cluster (first steps chosen on PET-MAD-S v1.6.0, corrected to them), in the DFT code, 15 runs (164 atoms): 22 to 35 s each on one H100.", "r²SCAN+rVV10 points of a first look at a cluster (first steps chosen on PET-OMat-S v1.0.0, corrected to them), in the DFT code, 20 runs (164 atoms): 24 to 42 s each on one H100.", "r²SCAN+rVV10 points that relax a cluster, in the DFT code, 6 runs (164 atoms): 21 to 72 s each on one H100.", "r²SCAN+rVV10 points that relax a cluster (first steps chosen on PET-OMat-S v1.0.0, corrected to them), in the DFT code, 3 runs (164 atoms): 77 to 94 s each on one H100.", "r²SCAN+rVV10 points that relax a cluster (first steps chosen on PET-MAD-S v1.6.0, corrected to them), in the DFT code, 2 runs (164 atoms): 89 to 91 s each on one H100.", "r²SCAN+rVV10 points that relax a cluster, with the search for lower states, in the DFT code, 2 runs (164 atoms): 53 to 59 s each on one H100.", "r²SCAN+rVV10 points that relax a cluster, with the search for lower states (first steps chosen on PET-MAD-S v1.6.0, corrected to them), in the DFT code (164 atoms): 98 s on one H100.", "search for a cluster's structures at the lone adatom's depth, on the learned potential PET-MAD-S v1.6.0, 3 runs (164 atoms): 570 to 711 s each on 16 vCPUs (AMD EPYC).", "search for a cluster's structures at the lone adatom's depth, on the learned potential PET-OMat-S v1.0.0, 3 runs (164 atoms): 355 to 540 s each on 16 vCPUs (AMD EPYC, Intel Xeon).", "r²SCAN+rVV10 points that relax a cluster, with the search for lower states (first steps chosen on PET-OMat-S v1.0.0, corrected to them), in the DFT code, 2 runs (164 atoms): 55 to 76 s each on one H100.", "PBEsol points that relax a cluster, with the search for lower states, in the DFT code, 2 runs (164 atoms): 27 to 53 s each on one H100.", "rev-vdW-DF2 points that relax a cluster, with the search for lower states, in the DFT code, 2 runs (164 atoms): 85 to 93 s each on one H100.", "HSE06+D3(BJ) single point of a cluster on its slab, with the search for lower states, in the DFT code, 2 runs (164 atoms): 360 to 422 s each on one H100.", "r²SCAN+rVV10 single points of a cluster lifted off its slab, with the search for lower states, in the DFT code, 2 runs (4 atoms): 18 to 20 s each on one H100.", "PBEsol points that relax a cluster, with the search for lower states (first steps chosen on PET-MAD-S v1.6.0, corrected to them), in the DFT code (164 atoms): 138 s on one H100.", "rev-vdW-DF2 points that relax a cluster, with the search for lower states (first steps chosen on PET-MAD-S v1.6.0, corrected to them), in the DFT code (164 atoms): 72 s on one H100."]}